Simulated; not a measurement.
{"subject": "Segregation of Zn to the Σ3 (112)[1-10] symmetric tilt boundary of W (bcc)", "series": ["Guests at the Σ3 (112)[1-10] symmetric tilt boundary of W (bcc), in which the guest changes", "Zn at the grain boundaries of W (bcc), in which the boundary changes", "Zn at the Σ3 (112)[1-10] symmetric tilt boundary of bcc metals, in which the host changes"], "method": "Plane-wave PAW r²SCAN, at a cutoff of 360 eV, with no spin–orbit coupling, zero-point energy or entropy. The periodic cell has 120 sites and one guest for every 0.74 nm² of the boundary, 9.0 Å from its images. Its size is fixed, and its second boundary, whose atoms are held, is 13.0 Å away. The learned potential PET-MAD proposed forms at the boundary from 18 starts. r²SCAN relaxed 3 of those forms, mostly the likeliest to be lowest. The perfect crystal, in a cell of 128 sites, was searched likewise. The starts had the guest both on sites and in holes, and an atom that it replaces goes to the perfect crystal. A guest beside a vacancy wasn't tried, and a large one may lie lower there. Relaxations ran to 0.015 eV/Å, looser than the program's default, on 6 k-points with a Gaussian smearing of 0.25 eV. Each energy is a single point on 30 k-points, at a smearing of 0.15 eV, with a search for lower electronic states, extrapolated to no smearing. In those the program solves a few k-points and interpolates to the rest, which isn't its default, and the search's trials take a coarser mesh. The other cells' meshes are about as dense. The other methods are such single points on r²SCAN's lowest structures, scaled to their own volume of W: PBEsol (330 eV, lengths × 0.9952) and RPBE (330 eV, lengths × 1.0091). Neighbours are an element's atoms up to 1.25 times as far as its nearest. A segregation energy is a form's energy less that of the guest's lowest form in the perfect crystal, so a negative one means that the boundary binds it. Whether the guest would dissolve or precipitate isn't tested.", "known_errors": "In our tests on 14 cases in metals, twice the area moved the lowest segregation energy by 0.04 eV on average (6% of the mean size, and at most 0.20 eV), and the change in the work of separation by 0.05 eV on average (5% of the mean size, and at most 0.39 eV). Harder searches on other potentials found a form over 0.05 eV lower, in the bulk or at the boundary, in none of 40 random cases, and on the faces in 1 of 40.", "lab_check": "This sort missed its lab check, of segregation energies in metals. Differences between guests' enthalpies in one metal were off by 0.43 eV, or 139% of their measured size. The median of three of our higher-energy boundaries stood for a polycrystal. Ours is the lowest site's energy at 0 K, while a measurement is made hot, and averages over many sites.", "clean_boundary": {"method": "r²SCAN", "crystal": "bcc", "sigma": 3, "disorientation_deg": 60.0, "energy_J_m2": 0.831, "excess_volume_A": 0.09, "work_of_separation_J_m2": 6.65, "roomiest_hole_radius_A": 1.97, "roomiest_hole_radius_in_the_bulk_A": 1.77, "repeat_in_coincidence_cells": 1, "found_by": "A search of 3,727 trials on interatomic potentials, ranked by the learned PET-MAD, varied the grains' slide, the boundary's number of atoms and its repeat, at the crystal's composition. r²SCAN relaxed the lowest candidates, and this is the lowest of those that ended soundly, or the simplest that ties with it."}, "in_the_perfect_crystal": [{"form": "in place of W", "r²SCAN": {"site_without_the_guest": {"neighbours": "14 W at a mean 2.92 Å", "Voronoi_volume_A3": 15.9}, "guest_to_neighbours_A": {"W": [2.77, 2.77, 2.77, 2.77, 2.77, 2.77, 2.77, 2.77, 3.13, 3.13, 3.13, 3.13, 3.13, 3.14]}, "guest_Voronoi_volume_A3": 16.1, "largest_move_of_the_host_A": 0.04, "guest_Bader_charge_e": 0.01}}], "at_the_boundary": [{"form": "in place of W, 1.4 Å from the plane", "such_places_per_nm2": 16.26, "r²SCAN": {"site_without_the_guest": {"neighbours": "13 W at a mean 2.91 Å", "Voronoi_volume_A3": 16.2}, "guest_to_neighbours_A": {"W": [2.7, 2.72, 2.73, 2.73, 2.77, 2.77, 2.82, 2.82, 3.08, 3.11, 3.12, 3.17, 3.17]}, "guest_Voronoi_volume_A3": 16.2, "largest_move_of_the_host_A": 0.07, "guest_Bader_charge_e": -0.08, "segregation_energy_eV": -0.34}}, {"form": "in place of W, 2.6 Å from the plane (the tightest site)", "such_places_per_nm2": 16.26, "r²SCAN": {"site_without_the_guest": {"neighbours": "14 W at a mean 2.93 Å", "Voronoi_volume_A3": 15.9}, "guest_to_neighbours_A": {"W": [2.76, 2.76, 2.76, 2.76, 2.77, 2.77, 2.78, 2.78, 3.1, 3.11, 3.13, 3.13, 3.13, 3.2]}, "guest_Voronoi_volume_A3": 16.1, "largest_move_of_the_host_A": 0.06, "guest_Bader_charge_e": -0.01, "segregation_energy_eV": 0.09}}, {"form": "in place of W, on the plane (the roomiest site)", "such_places_per_nm2": 8.13, "r²SCAN": {"site_without_the_guest": {"neighbours": "14 W at a mean 2.96 Å", "Voronoi_volume_A3": 16.5}, "guest_to_neighbours_A": {"W": [2.74, 2.76, 2.77, 2.81, 2.81, 2.81, 2.81, 2.81, 3.11, 3.11, 3.12, 3.13, 3.24, 3.24]}, "guest_Voronoi_volume_A3": 16.5, "largest_move_of_the_host_A": 0.08, "guest_Bader_charge_e": 0.0, "segregation_energy_eV": 0.14}}], "lowest_form": {"segregation_energy_eV": {"r²SCAN": -0.34, "PBEsol": -0.26, "RPBE": -0.27}, "agreement": "The methods agree on the sign. In r²SCAN, PBEsol and RPBE the boundary binds the guest. They span 0.08 eV, or 24% of the largest."}, "cohesion": {"method": "The cell is parted at the weakest cut that was found for the clean boundary (others may be as weak) by 13 Å of vacuum, with a dipole correction, and relaxed. The change in the work of separation is the guest's energy on the faces less that in its lowest form at the boundary (Rice and Wang's measure), so a positive one strengthens it and a negative one embrittles it. This is ideal brittle parting, with no plasticity, and it matters only as far as the guest gathers there. r²SCAN relaxed 2 of the potential's forms on the faces.", "lab_check": "This sort passed its lab check, of the sign of a guest's effect on cohesion in metals. Most of those measurements are loose, and the size of the change is unchecked.", "with_the_guest_in_its_lowest_form_on_or_just_under_either_face": {"form": "added, 1.3 Å beyond the outermost plane of a face", "r²SCAN": {"guest_to_neighbours_A": {"W": [2.59, 2.72, 2.73, 2.99, 3.11, 3.11]}, "largest_move_of_the_host_A": 0.08, "guest_Bader_charge_e": -0.09, "change_in_work_function_eV": 0.08, "segregation_energy_eV": -1.77}, "change_in_work_of_separation_eV_per_guest": {"r²SCAN": -1.43, "PBEsol": -1.47, "RPBE": -1.52}, "at_this_coverage": {"r²SCAN": {"J_m2": -0.31, "percent_of_the_clean_work": -4.7}}, "agreement": "The methods agree on the sign. In r²SCAN, PBEsol and RPBE it lowers the work of separation of the boundary. They span 0.09 eV, or 6% of the largest."}, "with_the_guest_left_where_that_cut_finds_it": {"form": "in place of W, in the outermost plane of a face", "r²SCAN": {"site_without_the_guest": {"neighbours": "8 W at a mean 2.82 Å"}, "guest_to_neighbours_A": {"W": [2.66, 2.74, 2.74, 2.78, 2.84, 3.03, 3.04, 3.13]}, "largest_move_of_the_host_A": 0.1, "guest_Bader_charge_e": -0.17, "change_in_work_function_eV": 0.01, "segregation_energy_eV": -1.67}, "change_in_work_of_separation_eV_per_guest": {"r²SCAN": -1.33, "PBEsol": -1.34, "RPBE": -1.33}, "at_this_coverage": {"r²SCAN": {"J_m2": -0.29, "percent_of_the_clean_work": -4.3}}, "agreement": "The methods agree on the sign. In r²SCAN, PBEsol and RPBE it lowers the work of this parting, which isn't the easiest. They span 0.01 eV, or 1% of the largest."}}, "structure": {"about": "The lowest form at the boundary, relaxed in r²SCAN, in Å, from the guest outwards. The boundary is normal to z.", "cell": [[8.963, 0.0, 0.0], [4.482, 8.233, 0.0], [0.0, 0.0, 26.052]], "atoms": "Zn 0.00 0.00 0.00; W 0.00 -0.03 2.70; W 0.00 -0.92 -2.56; W -2.26 0.91 -1.24; W 2.26 0.91 -1.24; W 0.00 -2.77 0.03; W 0.00 2.77 0.03; W -2.25 -0.96 1.40; W 2.25 -0.96 1.40; W 0.00 1.80 -2.49; W 2.21 -1.83 -1.22; W -2.21 -1.83 -1.22; W 2.23 1.79 1.36; W -2.23 1.79 1.37; W 0.00 2.72 2.76; W 0.00 -2.77 2.76; W -2.24 0.00 -3.82; W 2.24 0.00 -3.82; W 0.00 -3.66 -2.53; W 2.24 3.65 -1.24; W -2.24 3.65 -1.24; W -4.48 0.00 0.01; W 2.24 -3.69 1.40; W -2.24 -3.69 1.40; W -2.24 0.88 4.02; W 2.24 0.89 4.02; W -2.24 -1.86 4.01; W 2.24 -1.86 4.01; W 0.00 0.91 -5.12; W 2.23 2.75 -3.82; W -2.24 2.75 -3.82; W 2.24 -2.75 -3.82; W -2.25 -2.75 -3.82; W -4.48 -0.92 -2.53; W -4.48 -2.74 0.03; W -4.48 -0.03 2.75; W 4.48 2.76 0.03; W 0.00 -0.93 5.30; W 0.00 -1.84 -5.12; W 4.48 1.84 -2.54; W 0.00 1.81 5.30; W -2.24 3.63 4.02; W 2.24 3.63 4.02; W 4.48 2.71 2.75; W -4.48 -2.77 2.76; W 0.00 3.65 -5.11; W -4.48 -3.64 -2.53; W 0.00 -3.68 5.32; W 2.24 -0.92 -6.41; W -2.24 -0.92 -6.41; W 4.48 0.91 -5.11; W -2.24 -0.02 6.60; W 2.24 -0.02 6.60; W -4.48 -0.93 5.31; W 2.24 1.82 -6.41; W -2.24 1.82 -6.41; W -4.48 -1.84 -5.12; W 4.48 1.81 5.31; W -2.24 2.73 6.60; W 2.24 2.73 6.60; W -2.24 -2.76 6.60; W 2.24 -2.76 6.60; W 0.00 -0.02 -7.70; W 4.48 3.65 -5.12; W 2.24 -3.67 -6.41; W -2.24 -3.67 -6.41; W -4.48 -3.67 5.32; W 0.00 0.89 7.90; W 0.00 -1.85 7.90; W 0.00 2.73 -7.70; W 0.00 -2.76 -7.70; W 0.00 3.64 7.90; W -4.48 -0.01 -7.70; W 4.48 0.90 7.90; W -4.48 -1.85 7.90; W 4.48 2.73 -7.70; W -2.24 0.91 -9.00; W 2.24 0.91 -9.00; W -4.48 -2.76 -7.70; W 2.24 -1.83 -9.00; W -2.24 -1.83 -9.00; W 2.24 -0.93 9.20; W -2.24 -0.93 9.20; W 2.24 1.81 9.20; W -2.24 1.81 9.20; W 4.48 3.64 7.90; W 2.24 3.66 -9.00; W -2.24 3.66 -9.00; W 2.24 -3.68 9.20; W -2.24 -3.68 9.20; W 0.00 -0.93 -10.26; W 0.00 1.82 -10.26; W 0.00 -0.02 10.48; W 0.00 2.72 10.49; W 0.00 -2.77 10.48; W 0.00 -3.67 -10.26; W -4.48 -0.93 -10.26; W 4.48 1.82 -10.26; W -4.48 -0.02 10.49; W 4.48 2.72 10.48; W -4.48 -2.77 10.48; W -4.48 -3.67 -10.26; W -2.24 0.01 -11.63; W 2.24 0.01 -11.63; W 2.24 0.91 11.78; W -2.24 0.91 11.78; W 2.24 -1.84 11.78; W -2.24 -1.84 11.78; W -2.24 -2.74 -11.63; W 2.24 -2.74 -11.63; W -2.24 2.75 -11.63; W 2.24 2.75 -11.63; W 2.24 3.65 11.78; W -2.24 3.65 11.78; W 0.00 -0.93 -13.00; W 0.00 1.82 -13.00; W 0.00 -3.67 -13.00; W -4.48 -0.93 -13.00; W 4.48 1.82 -13.00; W -4.48 -3.67 -13.00"}, "run_times": ["relaxations with the learned potential PET-MAD, which propose the guest's sites, 3 runs (120 to 128 atoms): 77 to 98 s each on 16 vCPUs (AMD EPYC, Intel Xeon).", "r²SCAN relaxation, 13 runs (120 to 129 atoms): 110 to 1,172 s each on 8 vCPUs (AMD EPYC, AMD EPYC 9755, Intel Xeon, Intel Xeon 6975P-C).", "r²SCAN single point, with a search for lower electronic states, in the DFT code, 5 runs (120 to 128 atoms): 365 to 2,739 s each on 16 vCPUs (AMD EPYC, AMD EPYC 9755, Intel Xeon).", "PBEsol stresses of the perfect crystal, for its lattice, in the DFT code (1 atoms): 4 s on 16 vCPUs (AMD EPYC).", "PBEsol single point, with a search for lower electronic states, in the DFT code, 3 runs (120 to 128 atoms): 127 to 343 s each on 16 vCPUs (AMD EPYC, Intel Xeon).", "RPBE stresses of the perfect crystal, for its lattice, in the DFT code (1 atoms): 5 s on 16 vCPUs (AMD EPYC).", "RPBE single point, with a search for lower electronic states, in the DFT code, 3 runs (120 to 128 atoms): 114 to 373 s each on 16 vCPUs (AMD EPYC, AMD EPYC 9755).", "r²SCAN single point, with a search for lower electronic states, in the DFT code, 4 runs (120 atoms): 34 to 56 s each on one H100.", "PBEsol single point, with a search for lower electronic states, in the DFT code, 4 runs (120 to 121 atoms): 21 to 33 s each on one H100.", "RPBE single point, with a search for lower electronic states, in the DFT code, 4 runs (120 to 121 atoms): 20 to 29 s each on one H100."]}